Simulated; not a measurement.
{"formula": "BaCuF5", "space_group": "C2/m", "property": "magnetic ground state among collinear orders", "method": {"name": "r²SCAN", "program": "dft", "known_error": "On insulators without a U in our tests, it told rightly whether a magnet has a net moment or is an antiferromagnet in 124 of 135, missed measured ordered moments by 0.4 μB on average, and gave an order to 9 of 22 that really have none. Its competing phases and elements may have used any of our builds. Put on one zero, their energies agreed within 0.13 meV per atom in nine of ten, but about one magnetic run in fifty ended in another state."}, "notes": ["The moments are spins alone, and a site's is that within a sphere whose radius is about 0.4 of its atom's shortest bond.", "A label such as F3 counts that element's sites, in the structure's order."], "caution": "Some of these results are doubtful; see the notes after them.", "structure": {"cell": {"a": 8.918, "b": 3.942, "c": 5.884, "beta": 113.29}, "sites": [["Ba", "2a", 0, 0, 0], ["Cu", "2d", 0, 0.5, 0.5], ["F", "2c", 0, 0, 0.5], ["F", "4i", 0.3372, 0, 0.1781], ["F", "4i", 0.3609, 0, 0.6664]], "relaxed_in": "r²SCAN", "starting_structure": "a guess, made by putting other elements into another crystal's structure, and relaxing or resizing it with learned potentials"}, "values": {"magnetic_order": "antiferromagnetic", "kind_of_order_is_decided_in_this_method": true, "net_moment_μB_per_formula_unit": 0.0, "site_moments_μB": {"Cu": [1.15, -1.15], "F3": [0.13, -0.13], "F2": [0.13, -0.13]}, "list_of_orders_from_another_structure_or_filling": [{"order": "the ground state's order (spins opposed in all of the Cu–Cu pairs at 3.94 Å, half at 5.54 Å and all at 5.88 Å)", "energy_meV_per_magnetic_atom": -156}, {"order": "spins opposed in all of the Cu–Cu pairs at 3.94 Å, half at 5.54 Å and none at 5.88 Å", "energy_meV_per_magnetic_atom": -155}, {"order": "parallel spins", "energy_meV_per_magnetic_atom": 0}, {"order": "spins opposed in none of the Cu–Cu pairs at 3.94 Å, all at 5.54 Å and none at 5.88 Å", "energy_meV_per_magnetic_atom": 2.1}]}, "ground_state": {"method": "r²SCAN", "program": "dft", "energy_above_hull_meV_per_atom": 25}, "notes_on_the_results": {"notes": ["By their coarse meshes of k-points, the list's energies can be several meV off.", "The runs in the list of orders had another structure, spin state or filling of the orbitals than the ground state, so their energies don't measure the coupling of its spins.", "The crystal's relaxation began in space group C2/c with 14 atoms in the primitive cell, and ended within 0.03 Å of the higher symmetry of space group C2/m.", "Spins are opposed in all of the Cu–Cu pairs at 3.94 Å and in half at 4.88 Å. The spins form alternating (−1 1 1) layers, 3.2 Å apart. The pairs that F bridges at over 140° are Cu–F–Cu at 3.94 Å (180°), all opposed.", "This is the lowest state found from 22 collinear starts. The list's distances and energies, per Cu, are from rougher runs with fewer k-points, on one structure from earlier in the search, far from the final one. With the two compared states relaxed and with the full k-points, this state lies 154 meV per Cu below parallel spins. The list leaves out further states, from +2.8 up. In the list, the states at 0 and +2.1 are metals.", "Parallel spins gain 157 meV per Cu by a distortion that changes the crystal's symmetry, to which an opposed order led, and the comparison allows for that.", "Without a U, the gap in r²SCAN of a compound with moments on an open d shell can be several times too narrow."]}}